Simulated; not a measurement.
{"material": "I4/mmm Ba₃In₂O₆(001) on I-43m Li₃NbO₄(100)", "family": "junctions of semiconductors and insulators", "design": {"substrate": "Li3NbO4", "film": "Ba3In2O6", "fit": 1}, "method": "One abrupt interface between two stoichiometric slabs in vacuum, at 0 K, with the film strained to the substrate. Indices are on the axes of each space group's standard setting. Each crystal was relaxed beforehand in r²SCAN+rVV10 in VASP. The learned potential PET-MAD ranked its faces and endings, and with D3 chose the arrangement, and but for magnetic metals and some other magnets set the film's thinning and inner displacements and each slab's far face, which DFT holds as they are. r²SCAN+rVV10 in our DFT code (PAW, 480 eV, dipole correction) relaxed up to 6 Å on each side of the interface, and the same atoms of each slab alone, for up to three pairs of endings. The values are those of the pair with the highest work of separation less the cost of its two cuts, which is the potential's less what the bare slabs gain in DFT. Band edges are those of the unstrained bulk crystals in HSE06, plus any spin–orbit shift from r²SCAN in VASP, lined up by the atoms' potentials in each slab's middle, and followed to the interface along any field there.", "check_against_measurements": {"summary": "The valence offsets were compared with published measurements on 103 pairs, whatever face was measured, and the conduction offsets on 40, many of them derived from measured gaps. They were 0.91 and 0.93 eV off (root mean square). Half of the valence offsets were within 0.38 eV, but 19 missed by over 1 eV, and the worst by 3.9 eV. Sorted afterwards, those with a face that is said to be made neutral by a partly filled plane, or with a warning of a field, did no better than predicting no change, and those with a gap of over 6 eV were about 1.2 eV off. The work and the dipole are unchecked. About a fifth of the library was added after this comparison: most of its magnets, ordered alloys and semimetals, every crystal of over 24 atoms, and those with Pr, Nd or a noble gas.", "properties": {"valence offset": {"bar": "missed, with a mean error in a change of 0.92 eV, against a bar of 0.35 and 1.76 for predicting no change", "least_change_taken_as_resolved": "0.95 eV"}, "conduction offset": {"bar": "missed, with a mean error in a change of 0.70 eV, against a bar of 0.35 and 1.42 for predicting no change", "least_change_taken_as_resolved": "0.95 eV"}}}, "known_limit": "Our DFT code often warns that a k-mesh, which is shifted off Γ, lacks the crystal's symmetry. For 107 bulk crystals with that warning, the HSE06 gaps were within 0.1 eV of VASP's. Its effect on the slabs is untested.", "warnings": ["Only those faces of Li₃NbO₄ that have small cells were tried, so it may have one of lower energy.", "Nothing tests how far the two crystals would react in time, or whether this interface could be grown. Other faces, endings or oxygen contents can give very different values."], "substrate": {"formula": "Li3NbO4", "space_group": "I-43m", "lattice_lengths_A": [8.359, 8.359, 8.359], "face": "(100)", "cells_in_the_ending": 1, "outer_planes_before_relaxing": "Li₆Nb₂O₈, Li₆Nb₂O₈ at 2.3 Å", "on_the_relaxed_bare_face": "each element's outermost atom lies at a depth of 0.0 Å for O, 0.1 Å for Li and 0.4 Å for Nb", "hse06_gap_eV": 5.48, "r2scan_rvv10_gap_without_spin_orbit_coupling_eV": 4.44, "spin_orbit_coupling_included": true, "bare_ionisation_energy_eV": 7.31, "bare_electron_affinity_eV": 1.83}, "film": {"formula": "Ba3In2O6", "space_group": "I4/mmm", "lattice_lengths_A": [4.193, 4.193, 21.545], "face": "(001)", "cells_in_the_ending": 1, "outer_planes_before_relaxing": "O, Ba at 0.3 Å, In at 2.1 Å, O₂ at 2.5 Å", "on_the_relaxed_bare_face": "each element's outermost atom lies at a depth of 0.0 Å for O, 0.3 Å for Ba and 2.1 Å for In", "note": "The lattice lengths are the unstrained crystal's, and the bare levels the strained film's.", "hse06_gap_eV": 2.12, "r2scan_rvv10_gap_without_spin_orbit_coupling_eV": 1.33, "spin_orbit_coupling_included": true, "bare_ionisation_energy_eV": 4.9, "bare_electron_affinity_eV": 2.78}, "fit": "4 cells of Ba₃In₂O₆(001) on 1 of Li₃NbO₄(100), with [100] along [001], in 69.9 Å² and 292 atoms; the film is strained by −0.3% and −0.3% in the plane and +0.3% along its normal", "values": {"valence_offset_eV": 1.36, "conduction_offset_eV": -2.01, "work_of_separation_J_per_m2": 0.98, "shortest_distance_across_A": 1.87, "interface_dipole_eV": -1.06, "alignment": "straddling (type I), with the lower conduction edge in Ba₃In₂O₆ and the higher valence edge in Ba₃In₂O₆"}, "standard_errors": {}, "definitions": {"valence_offset_eV": "The film's valence edge less the substrate's.", "conduction_offset_eV": "The film's conduction edge less the substrate's.", "work_of_separation_J_per_m2": "The energy to part the interface into two relaxed slabs, with the film still strained.", "shortest_distance_across_A": "The shortest distance between an atom of the substrate and one of the film.", "interface_dipole_eV": "How far joining raises the film's levels against the substrate's, from where a common vacuum level puts them."}, "search": ["the learned potential PET-MAD, with D3's dispersion, relaxed 32 placings, and has a work of separation of 1.10 J/m² for this one", "Li₃NbO₄ ends, before relaxing and in one cell of its face, in Li₆Nb₂O₈, Li₆Nb₂O₈ at 2.3 Å", "Ba₃In₂O₆ ends, before relaxing and in one cell of its face, in O, Ba at 0.3 Å, In at 2.1 Å, O₂ at 2.5 Å"], "other_endings": [], "bonding": "shortest distance across 1.87 Å (O–Li, the film's atom first); contacts within 1.17 times their covalent radii and 0.7 Å of both atoms' shortest: O–Li 4.3 per nm² at 1.87–1.93 Å, O–Nb 1.4 per nm² at 2.10 Å, Ba–Li 4.3 per nm² at 2.89–2.98 Å, Ba–O 11.4 per nm² at 3.12–3.27 Å, Ba–Nb 1.4 per nm² at 3.19 Å", "structure": {"cell_A": [[8.359, 0.0, 0.0], [0.0, 8.359, 0.0], [0.0, 0.0, 64.8]], "symbols": "Li Li O O Li Li Li Li O O O O O O Nb Nb Nb Nb O O O O O O Li Li Li Li O O Li Li Li Li O O Li Li Li Li O O O O O O Nb Nb Nb Nb O O O O O O Li Li Li Li O O Li Li Li Li O O Li Li Li Li O O O O O O Nb Nb Nb Nb O O O O O O Li Li Li Li O O Li Li Li Li O O Li Li Li Li O O O O O O Nb Nb Nb Nb O O O O O O Li Li Li Li O O Li Li Li Li O O Li Li Li Li O O O O O O Nb Nb Nb Nb O O O O O O Li Li Li Li O O Li Li O Ba In O O Ba O O In Ba O O Ba In O O Ba O O In Ba O O Ba In O O Ba O O In Ba O O Ba In O O Ba O O In Ba O O Ba In O O Ba O O In Ba O O Ba In O O Ba O O In Ba O O Ba In O O Ba O O In Ba O O Ba In O O Ba O O In Ba O O Ba In O O Ba O O In Ba O O Ba In O O Ba O O In Ba O O Ba In O O Ba O O In Ba O O Ba In O O Ba O O In Ba O", "substrate_atoms": 160, "positions_from_the_learned_potential_A": [[7.3, 1.06, 6.75], [1.06, 7.3, 6.76], [3.27, 3.27, 6.64], [5.09, 5.08, 6.63], [7.44, 5.17, 6.73], [0.92, 3.19, 6.73], [5.17, 7.45, 6.73], [3.19, 0.91, 6.73], [1.2, 5.18, 6.7], [7.16, 3.18, 6.7], [5.18, 1.19, 6.7], [3.18, 7.16, 6.7], [7.32, 7.32, 6.88], [1.04, 1.03, 6.88], [5.29, 3.07, 6.97], [3.07, 5.29, 6.97], [1.19, 1.18, 8.73], [7.18, 7.17, 8.72], [3.14, 5.23, 8.82], [5.23, 3.13, 8.82], [3.05, 1.03, 8.89], [5.31, 7.33, 8.88], [7.32, 5.31, 8.88], [1.03, 3.05, 8.88], [5.06, 1.0, 8.91], [3.3, 7.36, 8.91], [7.36, 3.29, 8.9], [1.0, 5.06, 8.9], [7.41, 0.95, 8.95], [0.95, 7.4, 8.95], [3.16, 3.16, 9.07], [5.2, 5.2, 9.08], [3.16, 5.2, 10.84], [5.2, 3.16, 10.84], [7.41, 7.41, 10.87], [0.95, 0.95, 10.87], [3.29, 1.0, 10.92], [5.07, 7.36, 10.92], [1.0, 3.28, 10.92], [7.36, 5.07, 10.92], [5.32, 1.03, 10.95], [3.04, 7.33, 10.95], [1.03, 5.32, 10.95], [7.33, 3.04, 10.95], [3.15, 3.15, 11.05], [5.21, 5.21, 11.05], [1.18, 7.18, 11.09], [7.18, 1.18, 11.09], [5.36, 5.36, 12.92], [3.0, 3.0, 12.92], [7.33, 1.03, 12.96], [1.03, 7.33, 12.96], [7.22, 5.21, 13.06], [1.14, 3.15, 13.06], [3.15, 1.14, 13.06], [5.21, 7.22, 13.06], [0.89, 5.19, 13.08], [7.47, 3.17, 13.08], [3.17, 7.47, 13.08], [5.19, 0.89, 13.08], [3.23, 5.13, 13.14], [5.13, 3.23, 13.14], [7.35, 7.35, 13.21], [1.01, 1.01, 13.21], [7.35, 1.01, 14.98], [1.01, 7.35, 14.98], [3.23, 3.23, 15.05], [5.13, 5.13, 15.05], [7.47, 5.19, 15.1], [0.89, 3.17, 15.1], [5.19, 7.47, 15.1], [3.17, 0.89, 15.1], [1.14, 5.21, 15.12], [7.22, 3.15, 15.12], [5.21, 1.14, 15.12], [3.15, 7.22, 15.12], [7.33, 7.33, 15.23], [1.03, 1.03, 15.23], [5.36, 3.0, 15.27], [3.0, 5.36, 15.27], [1.18, 1.18, 17.09], [7.18, 7.18, 17.09], [3.15, 5.21, 17.14], [5.21, 3.15, 17.14], [3.04, 1.03, 17.24], [5.32, 7.33, 17.24], [7.33, 5.32, 17.24], [1.03, 3.04, 17.24], [5.07, 1.01, 17.26], [3.29, 7.35, 17.26], [7.35, 3.29, 17.26], [1.01, 5.07, 17.26], [7.41, 0.95, 17.32], [0.95, 7.41, 17.32], [3.17, 3.17, 17.39], [5.19, 5.19, 17.39], [3.17, 5.19, 19.16], [5.19, 3.17, 19.16], [7.41, 7.41, 19.23], [0.95, 0.95, 19.23], [3.29, 1.01, 19.28], [5.07, 7.35, 19.28], [1.01, 3.29, 19.28], [7.35, 5.07, 19.28], [5.32, 1.03, 19.3], [3.04, 7.33, 19.3], [1.03, 5.32, 19.3], [7.33, 3.04, 19.3], [3.15, 3.15, 19.41], [5.21, 5.21, 19.41], [1.18, 7.18, 19.45], [7.18, 1.18, 19.45], [5.35, 5.35, 21.28], [3.02, 3.01, 21.27], [7.35, 1.04, 21.31], [1.04, 7.35, 21.31], [7.22, 5.2, 21.39], [1.15, 3.13, 21.44], [3.13, 1.14, 21.44], [5.2, 7.22, 21.39], [0.94, 5.18, 21.44], [7.48, 3.17, 21.45], [3.17, 7.49, 21.44], [5.19, 0.94, 21.45], [3.22, 5.12, 21.5], [5.11, 3.22, 21.5], [7.35, 7.35, 21.47], [1.03, 1.03, 21.55], [7.45, 1.09, 23.36], [1.08, 7.45, 23.34], [3.21, 3.22, 23.45], [5.11, 5.11, 23.37], [7.54, 5.19, 23.32], [0.98, 3.04, 23.5], [5.18, 7.54, 23.33], [3.05, 0.95, 23.51], [1.15, 5.22, 23.45], [7.25, 3.17, 23.49], [5.21, 1.16, 23.45], [3.17, 7.25, 23.47], [7.29, 7.29, 23.44], [1.04, 1.04, 23.82], [5.37, 3.0, 23.69], [2.99, 5.37, 23.68], [1.09, 1.09, 25.81], [7.22, 7.22, 25.27], [3.14, 5.23, 25.52], [5.18, 3.15, 25.53], [3.0, 0.96, 25.81], [5.38, 7.34, 25.73], [7.34, 5.38, 25.73], [1.0, 3.0, 25.81], [5.37, 1.07, 26.18], [3.57, 7.59, 25.27], [7.66, 3.6, 25.26], [1.09, 5.39, 26.19], [7.37, 0.82, 25.78], [0.81, 7.37, 25.8], [3.05, 3.05, 25.32], [5.23, 5.22, 26.15], [5.27, 1.07, 58.17], [3.19, 3.16, 57.85], [5.28, 1.07, 56.11], [3.19, 1.07, 55.7], [5.28, 3.16, 55.7], [3.19, 3.16, 53.89], [3.19, 1.07, 52.07], [5.28, 3.16, 52.07], [5.28, 1.07, 51.67], [3.19, 3.16, 49.92], [5.28, 1.07, 49.59], [3.19, 3.16, 47.37], [5.28, 1.07, 47.03], [7.37, 7.34, 45.29], [5.28, 3.16, 44.89], [3.19, 1.07, 44.89], [5.28, 1.07, 43.08], [5.28, 3.16, 41.26], [3.19, 1.07, 41.26], [3.19, 3.16, 40.87], [5.28, 1.07, 39.12], [7.37, 7.34, 38.78], [5.28, 1.07, 36.56], [3.19, 3.16, 36.23], [5.28, 1.07, 34.48], [3.19, 1.07, 34.08], [5.28, 3.16, 34.08], [3.18, 3.15, 32.27], [3.17, 1.06, 30.37], [5.28, 3.16, 30.57], [5.27, 1.09, 30.06], [7.38, 7.31, 28.48], [5.3, 1.25, 28.03], [1.09, 1.07, 58.17], [7.37, 3.16, 57.85], [1.1, 1.07, 56.11], [7.37, 1.07, 55.7], [1.1, 3.16, 55.7], [7.37, 3.16, 53.89], [7.37, 1.07, 52.07], [1.1, 3.16, 52.07], [1.1, 1.07, 51.67], [7.37, 3.16, 49.92], [1.1, 1.07, 49.59], [7.37, 3.16, 47.37], [1.1, 1.07, 47.03], [3.19, 7.34, 45.29], [1.1, 3.16, 44.89], [7.37, 1.07, 44.89], [1.1, 1.07, 43.08], [1.1, 3.16, 41.26], [7.37, 1.07, 41.26], [7.37, 3.16, 40.87], [1.1, 1.07, 39.12], [3.19, 7.34, 38.78], [1.1, 1.07, 36.56], [7.37, 3.16, 36.23], [1.1, 1.07, 34.48], [7.36, 1.07, 34.08], [1.1, 3.16, 34.08], [7.38, 3.15, 32.26], [7.38, 1.05, 30.4], [1.09, 3.14, 30.38], [1.11, 1.08, 30.01], [3.22, 7.28, 28.21], [1.02, 1.02, 27.88], [5.27, 5.25, 58.17], [3.19, 7.34, 57.85], [5.28, 5.25, 56.11], [3.19, 5.25, 55.7], [5.28, 7.34, 55.7], [3.19, 7.34, 53.89], [3.19, 5.25, 52.07], [5.28, 7.34, 52.07], [5.28, 5.25, 51.67], [3.19, 7.34, 49.92], [5.28, 5.25, 49.59], [3.19, 7.34, 47.37], [5.28, 5.25, 47.03], [7.37, 3.16, 45.29], [5.28, 7.34, 44.89], [3.19, 5.25, 44.89], [5.28, 5.25, 43.08], [5.28, 7.34, 41.26], [3.19, 5.25, 41.26], [3.19, 7.34, 40.87], [5.28, 5.25, 39.12], [7.37, 3.16, 38.78], [5.28, 5.25, 36.56], [3.19, 7.34, 36.23], [5.28, 5.25, 34.48], [3.19, 5.25, 34.08], [5.28, 7.34, 34.08], [3.18, 7.35, 32.26], [3.18, 5.25, 30.57], [5.29, 7.35, 30.42], [5.26, 5.23, 30.12], [7.3, 3.17, 28.2], [5.16, 5.15, 28.06], [1.09, 5.25, 58.17], [7.37, 7.34, 57.85], [1.1, 5.25, 56.11], [7.37, 5.25, 55.7], [1.1, 7.34, 55.7], [7.37, 7.34, 53.89], [7.37, 5.25, 52.07], [1.1, 7.34, 52.07], [1.1, 5.25, 51.67], [7.37, 7.34, 49.92], [1.1, 5.25, 49.59], [7.37, 7.34, 47.37], [1.1, 5.25, 47.03], [3.19, 3.16, 45.29], [1.1, 7.34, 44.89], [7.37, 5.25, 44.89], [1.1, 5.25, 43.08], [1.1, 7.34, 41.26], [7.37, 5.25, 41.26], [7.37, 7.34, 40.87], [1.1, 5.25, 39.12], [3.19, 3.16, 38.78], [1.1, 5.25, 36.56], [7.37, 7.34, 36.23], [1.1, 5.25, 34.48], [7.36, 5.25, 34.08], [1.1, 7.34, 34.08], [7.37, 7.34, 32.29], [7.37, 5.26, 30.43], [1.08, 7.36, 30.41], [1.12, 5.24, 30.07], [3.24, 3.2, 28.23], [1.23, 5.31, 28.04]], "relaxed_positions_A": [[7.3, 1.06, 6.75], [1.06, 7.3, 6.76], [3.27, 3.27, 6.64], [5.09, 5.08, 6.63], [7.44, 5.17, 6.73], [0.92, 3.19, 6.73], [5.17, 7.45, 6.73], [3.19, 0.91, 6.73], [1.2, 5.18, 6.7], [7.16, 3.18, 6.7], [5.18, 1.19, 6.7], [3.18, 7.16, 6.7], [7.32, 7.32, 6.88], [1.04, 1.03, 6.88], [5.29, 3.07, 6.97], [3.07, 5.29, 6.97], [1.19, 1.18, 8.73], [7.18, 7.17, 8.72], [3.14, 5.23, 8.82], [5.23, 3.13, 8.82], [3.05, 1.03, 8.89], [5.31, 7.33, 8.88], [7.32, 5.31, 8.88], [1.03, 3.05, 8.88], [5.06, 1.0, 8.91], [3.3, 7.36, 8.91], [7.36, 3.29, 8.9], [1.0, 5.06, 8.9], [7.41, 0.95, 8.95], [0.95, 7.4, 8.95], [3.16, 3.16, 9.07], [5.2, 5.2, 9.08], [3.16, 5.2, 10.84], [5.2, 3.16, 10.84], [7.41, 7.41, 10.87], [0.95, 0.95, 10.87], [3.29, 1.0, 10.92], [5.07, 7.36, 10.92], [1.0, 3.28, 10.92], [7.36, 5.07, 10.92], [5.32, 1.03, 10.95], [3.04, 7.33, 10.95], [1.03, 5.32, 10.95], [7.33, 3.04, 10.95], [3.15, 3.15, 11.05], [5.21, 5.21, 11.05], [1.18, 7.18, 11.09], [7.18, 1.18, 11.09], [5.36, 5.36, 12.92], [3.0, 3.0, 12.92], [7.33, 1.03, 12.96], [1.03, 7.33, 12.96], [7.22, 5.21, 13.06], [1.14, 3.15, 13.06], [3.15, 1.14, 13.06], [5.21, 7.22, 13.06], [0.89, 5.19, 13.08], [7.47, 3.17, 13.08], [3.17, 7.47, 13.08], [5.19, 0.89, 13.08], [3.23, 5.13, 13.14], [5.13, 3.23, 13.14], [7.35, 7.35, 13.21], [1.01, 1.01, 13.21], [7.35, 1.01, 14.98], [1.01, 7.35, 14.98], [3.23, 3.23, 15.05], [5.13, 5.13, 15.05], [7.47, 5.19, 15.1], [0.89, 3.17, 15.1], [5.19, 7.47, 15.1], [3.17, 0.89, 15.1], [1.14, 5.21, 15.12], [7.22, 3.15, 15.12], [5.21, 1.14, 15.12], [3.15, 7.22, 15.12], [7.33, 7.33, 15.23], [1.03, 1.03, 15.23], [5.36, 3.0, 15.27], [3.0, 5.36, 15.27], [1.18, 1.18, 17.09], [7.18, 7.18, 17.09], [3.15, 5.21, 17.14], [5.21, 3.15, 17.14], [3.04, 1.03, 17.24], [5.32, 7.33, 17.24], [7.33, 5.32, 17.24], [1.03, 3.04, 17.24], [5.07, 1.01, 17.26], [3.29, 7.35, 17.26], [7.35, 3.29, 17.26], [1.01, 5.07, 17.26], [7.41, 0.95, 17.32], [0.95, 7.41, 17.32], [3.17, 3.17, 17.39], [5.19, 5.19, 17.39], [3.17, 5.19, 19.16], [5.19, 3.17, 19.16], [7.41, 7.41, 19.23], [0.95, 0.95, 19.23], [3.29, 1.01, 19.28], [5.07, 7.35, 19.28], [1.01, 3.29, 19.28], [7.35, 5.07, 19.28], [5.32, 1.03, 19.3], [3.04, 7.33, 19.3], [1.03, 5.32, 19.3], [7.33, 3.04, 19.3], [3.15, 3.15, 19.41], [5.21, 5.21, 19.41], [1.18, 7.18, 19.45], [7.18, 1.18, 19.45], [5.35, 5.35, 21.28], [3.02, 3.02, 21.27], [7.35, 1.04, 21.32], [1.04, 7.35, 21.31], [7.22, 5.2, 21.39], [1.15, 3.13, 21.44], [3.13, 1.15, 21.44], [5.2, 7.22, 21.39], [0.94, 5.18, 21.44], [7.48, 3.17, 21.45], [3.17, 7.49, 21.44], [5.19, 0.95, 21.44], [3.22, 5.12, 21.51], [5.12, 3.22, 21.51], [7.34, 7.35, 21.48], [1.03, 1.03, 21.53], [7.43, 1.08, 23.35], [1.07, 7.44, 23.34], [3.21, 3.21, 23.46], [5.12, 5.12, 23.38], [7.54, 5.2, 23.31], [0.98, 3.04, 23.49], [5.19, 7.54, 23.32], [3.05, 0.96, 23.5], [1.15, 5.22, 23.46], [7.25, 3.18, 23.5], [5.22, 1.16, 23.46], [3.18, 7.25, 23.49], [7.28, 7.29, 23.47], [1.04, 1.03, 23.83], [5.37, 3.0, 23.7], [2.99, 5.37, 23.7], [1.09, 1.07, 25.81], [7.21, 7.22, 25.3], [3.15, 5.23, 25.54], [5.18, 3.14, 25.54], [3.0, 0.96, 25.84], [5.39, 7.34, 25.8], [7.34, 5.39, 25.8], [0.99, 2.99, 25.85], [5.37, 1.08, 26.2], [3.6, 7.6, 25.28], [7.67, 3.63, 25.26], [1.1, 5.39, 26.21], [7.37, 0.81, 25.83], [0.8, 7.37, 25.83], [3.04, 3.04, 25.33], [5.23, 5.22, 26.17], [5.27, 1.07, 58.17], [3.19, 3.16, 57.86], [5.28, 1.07, 56.11], [3.19, 1.07, 55.71], [5.28, 3.16, 55.71], [3.19, 3.16, 53.9], [3.19, 1.07, 52.08], [5.28, 3.16, 52.08], [5.28, 1.07, 51.68], [3.19, 3.16, 49.93], [5.28, 1.07, 49.59], [3.19, 3.16, 47.38], [5.28, 1.07, 47.04], [7.37, 7.34, 45.29], [5.28, 3.16, 44.89], [3.19, 1.07, 44.89], [5.28, 1.07, 43.08], [5.28, 3.16, 41.27], [3.19, 1.07, 41.27], [3.19, 3.16, 40.87], [5.28, 1.07, 39.12], [7.37, 7.34, 38.79], [5.28, 1.07, 36.57], [3.19, 3.16, 36.23], [5.28, 1.07, 34.48], [3.19, 1.07, 34.09], [5.28, 3.16, 34.08], [3.18, 3.15, 32.28], [3.17, 1.06, 30.4], [5.28, 3.16, 30.6], [5.27, 1.1, 30.09], [7.39, 7.32, 28.48], [5.31, 1.28, 28.06], [1.09, 1.07, 58.17], [7.37, 3.16, 57.86], [1.1, 1.07, 56.11], [7.37, 1.07, 55.71], [1.1, 3.16, 55.71], [7.37, 3.16, 53.9], [7.37, 1.07, 52.08], [1.1, 3.16, 52.08], [1.1, 1.07, 51.68], [7.37, 3.16, 49.93], [1.1, 1.07, 49.59], [7.37, 3.16, 47.38], [1.1, 1.07, 47.04], [3.19, 7.34, 45.29], [1.1, 3.16, 44.89], [7.37, 1.07, 44.89], [1.1, 1.07, 43.08], [1.1, 3.16, 41.27], [7.37, 1.07, 41.27], [7.37, 3.16, 40.87], [1.1, 1.07, 39.12], [3.19, 7.34, 38.79], [1.1, 1.07, 36.57], [7.37, 3.16, 36.23], [1.1, 1.07, 34.48], [7.37, 1.07, 34.09], [1.1, 3.16, 34.08], [7.38, 3.15, 32.26], [7.39, 1.05, 30.43], [1.09, 3.14, 30.4], [1.11, 1.08, 30.03], [3.22, 7.27, 28.2], [1.02, 1.01, 27.91], [5.27, 5.25, 58.17], [3.19, 7.34, 57.86], [5.28, 5.25, 56.11], [3.19, 5.25, 55.71], [5.28, 7.34, 55.71], [3.19, 7.34, 53.9], [3.19, 5.25, 52.08], [5.28, 7.34, 52.08], [5.28, 5.25, 51.68], [3.19, 7.34, 49.93], [5.28, 5.25, 49.59], [3.19, 7.34, 47.38], [5.28, 5.25, 47.04], [7.37, 3.16, 45.29], [5.28, 7.34, 44.89], [3.19, 5.25, 44.89], [5.28, 5.25, 43.08], [5.28, 7.34, 41.27], [3.19, 5.25, 41.27], [3.19, 7.34, 40.87], [5.28, 5.25, 39.12], [7.37, 3.16, 38.79], [5.28, 5.25, 36.57], [3.19, 7.34, 36.23], [5.28, 5.25, 34.48], [3.19, 5.25, 34.09], [5.28, 7.34, 34.08], [3.18, 7.35, 32.26], [3.19, 5.26, 30.6], [5.29, 7.35, 30.43], [5.26, 5.23, 30.14], [7.3, 3.17, 28.19], [5.15, 5.13, 28.09], [1.09, 5.25, 58.17], [7.37, 7.34, 57.86], [1.1, 5.25, 56.11], [7.37, 5.25, 55.71], [1.1, 7.34, 55.71], [7.37, 7.34, 53.9], [7.37, 5.25, 52.08], [1.1, 7.34, 52.08], [1.1, 5.25, 51.68], [7.37, 7.34, 49.93], [1.1, 5.25, 49.59], [7.37, 7.34, 47.38], [1.1, 5.25, 47.04], [3.19, 3.16, 45.29], [1.1, 7.34, 44.89], [7.37, 5.25, 44.89], [1.1, 5.25, 43.08], [1.1, 7.34, 41.27], [7.37, 5.25, 41.27], [7.37, 7.34, 40.87], [1.1, 5.25, 39.12], [3.19, 3.16, 38.79], [1.1, 5.25, 36.57], [7.37, 7.34, 36.23], [1.1, 5.25, 34.48], [7.37, 5.25, 34.09], [1.1, 7.34, 34.08], [7.37, 7.34, 32.29], [7.37, 5.27, 30.44], [1.08, 7.36, 30.44], [1.13, 5.24, 30.1], [3.24, 3.2, 28.22], [1.27, 5.32, 28.07]], "largest_force_eV_per_A": 0.03}, "run_times": ["structure search with the learned potential PET-MAD and D3 (292 atoms): 583 s on 16 vCPUs (Intel Xeon).", "r²SCAN+rVV10 potentials and edges of a bulk crystal in our DFT code, 2 runs (11 to 32 atoms): 9 to 12 s each on 16 vCPUs (AMD EPYC).", "HSE06 band edges of a bulk crystal in our DFT code (32 atoms): 17 s on 60 vCPUs (AMD EPYC).", "HSE06 band edges of a bulk crystal in our DFT code (11 atoms): 8 s on 16 vCPUs (AMD EPYC).", "r²SCAN+rVV10 relaxation of a slab in our DFT code, 3 runs (132 to 292 atoms): 95 to 2,630 s each on 16 vCPUs (Intel Xeon).", "r²SCAN+rVV10 single point of a slab in our DFT code (292 atoms): 397 s on 60 vCPUs (Intel Xeon).", "r²SCAN+rVV10 single point of a slab in our DFT code, 2 runs (132 to 160 atoms): 142 to 205 s each on 16 vCPUs (AMD EPYC)."]}